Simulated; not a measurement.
{"series": "On fluorinated α-Al₂O₃(0001), with 15.3 F per nm², one Al atom takes one CO after another", "what_changes": "their number", "about": "These values are gathered from the members' own records, and the series may have further members that aren't given here. A pair of members is compared in the methods that have both. The methods disagree on it if two put it in opposite orders, each by more than any stated margin, and it's otherwise too close to tell if one is within that margin. Signs are counted likewise. A percentage is null where the mean size is within the margin. Agreement between methods doesn't show that they're right.", "quantities": [{"quantity": "the energy of the whole removal from this site, in eV", "methods_and_checks": ["A model of a step in thermal atomic layer etching. Materials and reagents are varied systematically, so this pair needn't be a known or workable etch. Each value is the energy of its equation's right side less the left, so a large positive one is a very unfavourable step. What isn't in square brackets is a gas. Each gas is the one written molecule, though some would condense or form dimers, as those of Al and Ga do strongly. Plane-wave PAW DFT, with no zero-point terms. Learned potentials proposed the structures, r²SCAN+rVV10 converged them, and any other method is a single point on those. RPBE has no dispersion term, so can put a state that dispersion binds, as it does a large adsorbed molecule, far too high. This sort of step hasn't been checked against measurements on surfaces. With two or more ligands on the atom, one search alone can miss a far lower form. "], "members": [{"member": "1", "note": "[surface] + CO → [vacancy] + AlF₃(CO). Its own record lists a doubt.", "r²SCAN+rVV10": 4.11, "HSE06-D3(BJ)": 3.91, "rev-vdW-DF2": 3.37, "RPBE": 1.94, "ωB97M-V": 4.05}, {"member": "2", "note": "[surface] + 2 CO → [vacancy] + AlF₃(CO)₂. Its own record lists a doubt.", "r²SCAN+rVV10": 3.69, "HSE06-D3(BJ)": 3.53, "rev-vdW-DF2": 3.02, "RPBE": 1.74, "ωB97M-V": 3.7}], "agreement": {"margin": 0.03, "all methods but RPBE": {"on_each_member's_sign": {"agree": 2, "disagree": 0}, "on_each_pair's_order": {"agree": 1, "disagree": 0}}, "all methods": {"on_each_member's_sign": {"agree": 2, "disagree": 0}, "on_each_pair's_order": {"agree": 1, "disagree": 0}}, "HSE06-D3(BJ) against r²SCAN+rVV10": {"on_each_member's_sign": {"agree": 2, "disagree": 0}, "on_each_pair's_order": {"agree": 1, "disagree": 0}, "mean_difference": -0.18, "mean_absolute_difference_as_percent_of_the_mean_size": 4.6, "mean_absolute_difference_in_changes_between_members_as_percent_of_their_mean_size": 9.5}, "rev-vdW-DF2 against r²SCAN+rVV10": {"on_each_member's_sign": {"agree": 2, "disagree": 0}, "on_each_pair's_order": {"agree": 1, "disagree": 0}, "mean_difference": -0.705, "mean_absolute_difference_as_percent_of_the_mean_size": 18.1, "mean_absolute_difference_in_changes_between_members_as_percent_of_their_mean_size": 16.7}, "ωB97M-V against r²SCAN+rVV10": {"on_each_member's_sign": {"agree": 2, "disagree": 0}, "on_each_pair's_order": {"agree": 1, "disagree": 0}, "mean_difference": -0.025, "mean_absolute_difference_as_percent_of_the_mean_size": 0.9, "mean_absolute_difference_in_changes_between_members_as_percent_of_their_mean_size": 16.7}, "RPBE against r²SCAN+rVV10": {"on_each_member's_sign": {"agree": 2, "disagree": 0}, "on_each_pair's_order": {"agree": 1, "disagree": 0}, "mean_difference": -2.06, "mean_absolute_difference_as_percent_of_the_mean_size": 52.8, "mean_absolute_difference_in_changes_between_members_as_percent_of_their_mean_size": 52.4}}}]}